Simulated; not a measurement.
{"capacitor": "A film of polar (Pca2₁) Hf₀.₅Zr₀.₅O₂ (001), 8 cation planes thick, at the polar bulk's lattice, between W(110) electrodes, polarised upwards, with one added H atom between cation planes 2 and 3", "model": "It's a periodic stack at 0 K, which starts as one domain with abrupt, coherent interfaces, though the search may move their outermost anions. One slab of the electrode joins the film's top to the next image's bottom, which shorts the capacitor. The cell's area is 79.2 Å², each plane has 6 of the film's cations, and the electrodes are strained onto it. The alloy is one ordered arrangement, with the same composition in every layer, so its gap can differ from a random alloy's. Unless a change is named, the film starts stoichiometric, with each face ending in half of a plane of O, one for each outermost cation. Polarisation is counted from the cubic fluorite's, with every O kept between its two planes of cations.", "method": "Plane-wave PAW DFT in VASP 6.6.1 at 520 eV, with 2 irreducible k-points, Gaussian smearing of 0.15 eV and no spin. For each face the learned potential PET-MAD proposed structures, from a basin-hopping search of the registry and the outermost atoms' places, at one orientation of the electrode. Where it found several low ones, they were ranked by three DFT steps each, in a film of 6 cation planes whose middle was held as in the bulk. The whole stack's atoms and its third cell vector were then relaxed in r²SCAN+rVV10, with PET-MAD proposing the steps. Every other method is a single point on that structure. In that relaxed stack PET-MAD tried 24 places for the atom. After three DFT steps its best starts had 0.00 eV and 0.13 eV over the one that was relaxed in r²SCAN+rVV10, as a neutral cell. The defect repeats every 79 Å² (1.3×10¹⁴ cm⁻²), with its nearest image 5.2 Å away. A defect can trade electrons with the electrodes, and a charged one is then a sheet of charge, which can cost more than a dilute one would. The H comes from H₂ at 0 K, with no zero-point energy or correction of the molecule's binding. Where atoms took each other's sites, the defect is given where it ended. The bands' shifts are those of the electrostatic potential at the cations. A barrier is the distance from the Fermi level to the film's band edge, extrapolated to its outermost cations along the straight line of the electrostatic potential at its middle's atoms, whose slope is the field. In a polar (001) fluorite that line is fitted with a tail from each face, which falls to 31% a plane, so its field is the one that the middle would have without the faces' distortions. r²SCAN+rVV10's edges are those of a crystal that repeats the film's middle, on a Γ-centred mesh and without spin–orbit coupling. A layer's offset is null where it lacks a fifth or more of the bulk's anions.", "known_errors": "These energies have no measured values to be checked against. Faces of nearly the same energy can have very different barriers, and the search can miss a lower one. Between HfO₂, Hf₀.₅Zr₀.₅O₂ and ZrO₂ on one electrode, beyond the usual shift between those films, 30% of the barriers differed by over 0.25 eV (14% of their mean), and the worst by 2.5 eV, which can reverse the change on switching. So such a difference may come from the face that was found, and not from the film or electrode.", "numerical_checks": "The relaxation took 6 DFT points, and left a largest force of 0.020 eV/Å. A single point with spin ended with no moment over 0.05 µB.", "the_film's_bulk": {"lattice": "stress-free", "atoms_in_its_cell": 12, "that_cell's_r²SCAN+rVV10_edges_A": [5.245, 5.035, 5.057], "angles_deg": [90.0, 90.0, 90.0], "gaps_eV": {"r²SCAN+rVV10": 4.59, "PBEsol": 4.03, "LDA": 3.97, "RPBE": 4.14, "TASK": 5.33, "HSE06": 5.75}, "the_polar_phase's_r²SCAN+rVV10_polarisation_across_the_film_uC_per_cm2": 54.7, "its_PBEsol_optical_permittivity": 5.22}, "the_electrodes": {"crystal": "bcc W", "face": "W(110)", "r²SCAN+rVV10_bulk_a_b_c_A": [3.153, 3.153, 3.153], "principal_strains_to_fit_the_film_percent": [2.1, 0.3], "atomic_planes": 5, "atoms_in_its_first_plane": {"W": 11}}, "energy_to_make_it_eV": {"r²SCAN+rVV10": 1.12, "PBEsol": 0.93, "LDA": 0.76, "RPBE": 1.38, "the_methods_agree_in_sign": "yes", "PBEsol_on_a_finer_k-mesh": 0.9}, "without_the_defect": {"outcome": "It stays polar, with 107% of the bulk's polarisation across its middle.", "r²SCAN+rVV10_barriers_at_the_bottom_and_top_eV": {"for_electrons": [1.56, 2.04], "for_holes": [3.06, 2.58]}, "r²SCAN+rVV10_upward_field_MV_per_cm": 2.7}, "r²SCAN+rVV10_surroundings": {"the_moved_or_added_atom": {"height_above_the_bottom_cation_plane_A": 2.83, "its_nearest_atoms_A": "O 0.97; O 1.95; O 2.31; O 2.39; Hf 2.42; Hf 2.45; O 2.45; O 2.51", "Bader_charge_e": 0.59}, "electrons_that_the_electrode's_own_atoms_gain_at_the_bottom_and_top_by_Bader": [0.17, 0.05], "cation_planes_from_the_bottom": {"height_A": [0.0, 2.52, 5.1, 7.62, 10.14, 12.66, 15.16, 17.65], "cations'_offset_above_their_layer's_anions_A": [null, 0.26, 0.33, 0.33, 0.33, 0.33, 0.34, null], "that_offset_in_the_bulk_A": [0.29, 0.29, 0.29, 0.29, 0.29, 0.29, 0.29, 0.29], "states_at_the_Fermi_level_per_eV_and_cation": [0.12, 0.0078, 0.00041, 3e-05, 5.5e-05, 0.00062, 0.0081, 0.21], "cations'_mean_Bader_charge_e": [2.42, 2.66, 2.66, 2.67, 2.67, 2.67, 2.66, 2.27], "that_offset_without_the_defect_A": [null, 0.29, 0.31, 0.31, 0.31, 0.32, 0.32, null], "the_defect's_shift_of_the_bands_against_the_Fermi_level_eV": [-0.11, -0.32, -0.34, -0.28, -0.2, -0.14, -0.08, 0.0]}}, "r²SCAN+rVV10_structure": {"formula": "O96Hf24Zr24W55H1", "cell_A": [[5.245, 0.0, 0.0], [0.005, 15.105, 0.0], [-0.35, 3.593, 31.735]], "only_these_atoms_are_printed": "those within 4.5 Å of the defect", "atoms_x_y_z_A": "O 0.56 13.39 -1.09; Zr 2.39 2.62 -0.04; Hf 5.05 15.09 -0.03; O 3.37 0.96 0.72; O 0.75 1.57 0.86; O 0.81 11.63 0.87; O 1.35 14.12 1.21; O 4.01 13.64 1.21; O 4.02 3.57 1.23; O 1.38 4.08 1.24; Zr 2.73 15.04 2.46; Hf 0.23 2.79 2.49; Hf 0.13 12.68 2.53; H 0.10 0.37 2.83; O 4.64 0.94 3.20; O 1.97 1.66 3.23; O 1.91 11.74 3.26; O 1.14 14.11 3.76; O 3.81 13.74 3.78; O 3.92 3.55 3.80; O 1.28 4.03 3.82; Zr 2.45 12.66 5.08; Zr 2.45 2.60 5.11; Hf 5.07 14.97 5.18; O 3.32 0.87 5.72; O 0.68 1.61 5.76; O 1.37 14.05 6.33; O 4.01 13.61 6.35"}, "run_times": ["r²SCAN+rVV10 relaxation of the film's bulk crystal in VASP (12 atoms): 974 s on 32 vCPUs (AMD EPYC).", "r²SCAN+rVV10, PBEsol, LDA, RPBE, TASK band edges of the film's bulk crystal in VASP (12 atoms): 110 s on 32 vCPUs (AMD EPYC).", "HSE06 band edges of the film's bulk crystal in VASP (12 atoms): 2,856 s on 32 vCPUs (AMD EPYC).", "r²SCAN+rVV10 Berry phases and PBEsol optical permittivity of the film's bulk crystal in VASP (12 atoms): 1,084 s on 32 vCPUs (AMD EPYC).", "r²SCAN+rVV10 relaxation of an electrode's bulk crystal in VASP (2 atoms): 181 s on 16 vCPUs (AMD EPYC).", "r²SCAN+rVV10 relaxation and single points of a molecule in VASP (2 atoms): 117 s on 16 vCPUs (AMD EPYC).", "search for an interface's structure with the learned potential PET-MAD, 2 runs (127 atoms): 578 to 656 s each on 32 vCPUs (Intel Xeon).", "first relaxation of a capacitor with the learned potential PET-MAD, 8 runs (163 to 199 atoms): 20 to 67 s each on 8 vCPUs (AMD EPYC).", "r²SCAN+rVV10 relaxation of a capacitor in VASP, with steps from PET-MAD, 11 runs (163 to 200 atoms): 1,349 to 5,155 s each on 32 vCPUs (AMD EPYC, Intel Xeon).", "search for a defect's site with the learned potential PET-MAD (199 atoms): 102 s on 32 vCPUs (AMD EPYC).", "r²SCAN+rVV10 single point of a capacitor in VASP, with Bader charges by critic2, 2 runs (199 to 200 atoms): 1,957 to 2,313 s each on 32 vCPUs (AMD EPYC).", "PBEsol, LDA, RPBE single points of a capacitor in VASP, 2 runs (199 to 200 atoms): 1,621 to 2,104 s each on 32 vCPUs (AMD EPYC).", "PBEsol single point of a capacitor in VASP, 2 runs (199 to 200 atoms): 2,415 to 2,516 s each on 32 vCPUs (AMD EPYC).", "r²SCAN+rVV10 single point of a capacitor with spin in VASP, 2 runs (199 to 200 atoms): 2,385 to 2,469 s each on 32 vCPUs (AMD EPYC).", "tighter r²SCAN+rVV10 single point of a capacitor with spin in VASP (199 atoms): 4,264 s on 32 vCPUs (AMD EPYC).", "TASK single point of a capacitor in VASP (199 atoms): 2,053 s on 32 vCPUs (AMD EPYC).", "r²SCAN+rVV10 band edges and Berry phase of a crystal that repeats the film's middle in VASP (12 atoms): 81 s on 32 vCPUs (AMD EPYC)."]}